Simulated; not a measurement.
{"formula": "AuZr4S8", "space_group": "F-43m", "property": "orbital make-up of the electronic states", "method": {"name": "r²SCAN, with Löwdin's projections of the states", "program": "our DFT code", "known_error": "In our tests on 61 crystals, our DFT code and VASP agreed within 0.05 eV on a centre and 1 point on a share nine times in ten, but another choice of orbitals often changes a share by 10 to 60% of itself, and typically moves a centre by 0.1 eV, or by 0.3 for an early metal's d and 0.7 for a metal's p."}, "notes": ["Our DFT code projects the states on free atoms' orbitals, made orthogonal by Löwdin's method, and our own script averages over energy, so counts and shares are approximate.", "A shell's centre is the mean energy of the middle 80% of its filled states, over all its element's atoms, and its marks are the means around their 10% and 90% points. Its count includes its share of the bonds, so a formally empty shell has one too.", "Energies are from the Fermi level, and states are counted down to −12 eV, or −17 for Zr 4d and S 3p. A shell may have gaps between its marks, so its centre is a mean and needn't be a level. Weight in a distant band can pull a mark far out, and the centre too.", "Densities of states are of both spins, and are converged to about 5%, except beside narrow peaks and in dips. Those at the Fermi level are averaged over about 0.1 eV, so beside a steep edge they take in its tail.", "The rest of the states lies in shells that aren't named, such as most elements' outer s, or in no orbital, as between the atoms. Most metals' empty p shells aren't projected on, so their neighbours' counts and shares take in part of that weight.", "These states are calculated without spin–orbit coupling, which would split Au 5d."], "structure": {"cell": {"a": 10.595}, "sites": [["Au", "4a", 0, 0, 0], ["Zr", "16e", 0.3778, 0.3778, 0.3778], ["S", "16e", 0.1331, 0.1331, 0.1331], ["S", "16e", 0.6198, 0.6198, 0.6198]], "relaxed_in": "r²SCAN", "starting_structure": "a guess, made by putting other elements into another crystal's structure, and relaxing or resizing it with learned potentials"}, "values": {"filled_shells": {"Au 5d": {"electrons_per_atom": 9.6, "centre_eV": -4.2, "lower_mark_eV": -6.0, "upper_mark_eV": -1.9}, "Zr 4d": {"electrons_per_atom": 2.6, "centre_eV": null, "lower_mark_eV": null, "upper_mark_eV": -1.6}, "S 3p": {"electrons_per_atom": 4.6, "centre_eV": -4.03, "lower_mark_eV": -5.9, "upper_mark_eV": -2.3}}, "states_at_the_fermi_level_per_eV_per_atom": 0.31, "mean_states_per_eV_per_atom_in_ranges_from_the_fermi_level": {"−1.5 to 0 eV": 0.094, "−0.3 to 0 eV": 0.2, "0 to 0.3 eV": 0.51, "0 to 1.5 eV": 0.58}, "shares_at_the_fermi_level_percent": {"Zr 4d": 77, "S 3p": 14, "Au 5d": 1, "the rest": 8}, "states_at_the_fermi_level_per_eV_per_atom_of_its_element": {"Au 5d": 0.038, "Zr 4d": 0.77, "S 3p": 0.07}}, "ground_state": {"method": "r²SCAN", "program": "our DFT code", "energy_above_hull_meV_per_atom": 70, "magnetic_order": "none"}, "notes_on_the_results": {"notes": ["Part of Zr 4d lies far down, among the s bands, which pull its lower mark down to −11.0 eV, and can pull its centre too, which comes out at −4.55 eV, so neither is given as a value.", "Within 1.5 eV of the Fermi level the density of states, per eV and atom and averaged over about 0.1 eV, is highest (0.83) at +1.20 eV. Unaveraged, it is under 0.002, as in a gap or a very light band, from about −1.18 to −0.63 eV.", "The remaining notes are on the crystal's structure and ground state.", "The ground state's Fermi level lies about 0.6 eV above a gap of about 0.6 eV, with 1 electron between them for every 13 atoms."]}, "run_times": {"this_property": ["Our DFT code, r²SCAN single point with density of states (13 atoms, 6×6×6 k-mesh, 11×11×11 k-mesh for the density of states): 18 s on 16 vCPUs (AMD EPYC)."]}}